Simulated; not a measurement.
{"reaction": "MoO2Br2 + SiCl(OSiH3)3 → MoO2BrCl + SiBr(OSiH3)3", "site": "SiCl(OSiH3)3 stands for a chloride. The surface is silica.", "what": "Exchange. It breaks Mo–Br and Si–Cl, and makes Mo–Cl and Si–Br.", "about": "In area-selective deposition, unwanted growth often starts at a few sites or flaws of the surface that should stay bare. This is one first reaction at such a site, of a precursor, a fragment of one, an inhibitor, a co-reactant or a by-product. The second reactant is a small molecule that stands for one site of a surface, and its other groups only cap the bonds that would go on into the solid. It's free in the gas, so it lacks the solid's stiffness, crowding and neighbouring sites, and a cap that bends round and binds can set a value or a trend. Each molecule is taken as a monomer, though some dimerise, as many of Al's do. The entropies and rates are those of two free molecules, so they don't give a chance of sticking to a surface. The reaction was listed by rule, so the same pair may react faster in another way, and its molecules may never have been made. A complex may be held by a cap, and needn't be the lowest. Formulas show which atoms were joined at the start, and no multiple bonds.", "method": {"program": "PySCF 2.15.1, in Gaussian basis sets with density fitting. Elements beyond Kr have scalar-relativistic core potentials, and lighter ones no relativity.", "search": "The learned potential OrbMol-v2 searched each molecule's shapes, conformers and spins. It sought the path from random guesses with the bonds half made, and by drawing the free molecules together, and followed each saddle down on both sides. Isomers of one complex are taken to interconvert freely.", "structures": "The lowest few forms of each molecule and the lowest path's saddles were relaxed in ωB97X-D3(BJ), in def2-TZVP with def2-SVP on C and H. So were that path's intermediates, and the reactants' complex and the deepest one where the potential binds them by over 34 kJ/mol, in one whole spin. That functional also gave the harmonic vibrations (by finite differences), the dipoles, the Mayer bond orders and the Hirshfeld charges, whose free atoms are spherical, spin-restricted Hartree–Fock ones.", "energies": "Single points on those structures in def2-TZVPD, with no counterpoise correction. ωB97M-V is the main method, and each molecule has the spin that is lowest in it. Open shells are unrestricted, and so is a singlet saddle, pair's complex or molecule with a partly filled d shell, where ωB97X-D3(BJ) finds that lower. Those states were tested for stability only in that functional, from which the others start. The d⁰ molecules of Cr, Ru and Os were tested too, unless a doubt says otherwise, but are taken as open shells only where all four functionals prefer that by 8 kJ/mol or more, since exact exchange favours it. Other singlet molecules are restricted and untested. r²SCAN has no exact exchange, and usually puts barriers too low. Spin–orbit coupling is left out, but for the levels of free O, OH and halogen atoms, which are from separate first-order PBE0 runs in our DFT code.", "CCSD(T)": "On restricted Hartree–Fock orbitals with a frozen core, in def2-TZVPP, plus MP2's change on going to def2-QZVPP. It isn't extrapolated to a complete basis. Transition metals' outer s and p shells, and the d shells of Ga to Br and In to I, are correlated in these valence bases with no counterpoise correction, which overbinds their saddles and complexes (by up to 26 kJ/mol, or 39%, in a few tests in MP2).", "thermal_terms": "Ideal gases at 1 bar, of rigid rotors with unscaled harmonic vibrations, each in one conformer. The entropy of modes under about 100 cm⁻¹ is damped by Grimme's formula. All the methods share these terms.", "rates": "Transition-state theory from the free reactants over each saddle, with Eckart's tunnelling. That is in series with their meeting, as hard spheres 5 Å across, and with the products' parting, by detailed balance with such a meeting (or for a single product, with its falling apart at kT/h). They're forward rates, in the limit of high pressure, with any complex in a steady state. An error of 10 kJ/mol changes one eightfold at 300 °C. The shared entropies' error can be tenfold too, and isn't in the spread."}, "known_errors": ["Against measurements on small molecules, ωB97M-V missed three of our five marks. Its reaction enthalpies are off by 7 kJ/mol on average (8%) in 27 cases with no transition metal, which passed, and by 20 (24%) in 14 with one, which missed. Its 16 rates of abstraction are off threefold on average, which passed. Its 12 other rates are off twentyfold, and their changes between like cases by 106%, which missed. The worst are its only two of transition metals: Ti(NMe2)4 with NH3 is ten million times too slow, for no known reason, and Fe(CO)4 with H2, which changes spin, 20,000 times too fast. Its 20 activation energies are off by 7 kJ/mol (42%), which missed. In that order CCSD(T), which lacks that Ti case, is off by 6%, 16%, elevenfold, eightfold and 21%. Four more cases have no calculated rate. Nearly all the rates are of silanes and germanes, and none is of Mo, W, Ru, Rh or Ir, nor of an exchange between centres, a silylation, an addition to an oxo or a transfer of O.", "In 47 random cases with a rate, most of them small, a separate search from other random starts gave one over ten times higher in 1 (2%), by 300,000 times, and over ten times lower in 2.", "DFT refines only the potential's lowest saddle for a stage, unless that fails. ", "No site's model was checked against a measurement on a surface. So a small difference between two sites may be chance."], "molecules": {"MoO2Br2": {"spin": "singlet", "reacting_bonds": ["Mo–Br 2.38 Å, order 1.03"], "charges_e": ["Mo +0.83"], "dipole_D": 1.25, "symmetry_number": 2}, "SiCl(OSiH3)3": {"spin": "singlet", "reacting_bonds": ["Si–Cl 2.06 Å, order 1.12"], "charges_e": ["Si +0.57"], "dipole_D": 0.12, "symmetry_number": 3}, "MoO2BrCl": {"spin": "singlet", "reacting_bonds": ["Mo–Cl 2.24 Å, order 1.00"], "charges_e": ["Mo +0.86"], "dipole_D": 1.15, "symmetry_number": 1}, "SiBr(OSiH3)3": {"spin": "singlet", "reacting_bonds": ["Si–Br 2.22 Å, order 1.08"], "charges_e": ["Si +0.55"], "dipole_D": 0.09, "symmetry_number": 3}}, "reaction_enthalpy_at_298_K_kJ_mol": {"ωB97M-V": 10.8, "PW6B95-D3(BJ)": 11.8, "PBE0-D3(BJ)": 10.9, "r²SCAN-D4": 11.6, "CCSD(T)": 13.1, "range": "2.3 kJ/mol, 20% of their mean size", "signs": "agree"}, "of_which_zero_point_kJ_mol": 0.1, "reaction_entropy_at_298_K_J_mol_K": 2.4, "ωB97M-V_reaction_free_energy_at_1_bar_kJ_mol": {"100 °C": 9.7, "200 °C": 9.2, "300 °C": 8.6, "400 °C": 8.0}, "paths": [{"whole_spin": "singlet", "tries": 212, "path": "The lowest found. A lower one may exist.", "stages": [{"saddle_between": "the reactants' complex and the products' complex, by descents on the potential, whose saddle is like this one", "imaginary_mode_cm-1": "96i", "enthalpy_over_the_free_reactants_at_298_K_kJ_mol": {"ωB97M-V": 105.7, "PW6B95-D3(BJ)": 94.0, "PBE0-D3(BJ)": 102.1, "r²SCAN-D4": 112.6, "range": "18.6 kJ/mol, 18% of their mean size", "signs": "agree"}, "of_which_zero_point_kJ_mol": 5.0, "entropy_at_298_K_J_mol_K": -230.3, "parting": ["Mo–Br 2.57 Å, order 0.70", "Si–Cl 2.40 Å, order 0.56"], "forming": ["Mo–Cl 2.55 Å, order 0.52", "Si–Br 2.50 Å, order 0.62"], "charge_on_the_first_reactants_atoms_e": 0.03, "structure_Å": "Mo 0.00 0.00 0.00; Br -1.70 1.73 0.15; Br 1.13 -1.90 -1.33; O 1.38 0.92 -0.12; O 0.04 -0.67 1.51; Si 0.09 -5.04 -4.14; H 1.42 -5.56 -4.53; H -0.76 -4.90 -5.35; H -0.55 -5.98 -3.18; O 0.35 -3.57 -3.43; Si -0.72 -2.46 -2.90; Cl -1.86 -1.33 -1.13; O -2.10 -3.31 -3.08; Si -3.73 -3.07 -3.16; H -4.01 -1.69 -3.62; H -4.33 -3.29 -1.82; H -4.26 -4.05 -4.13; O -0.66 -1.14 -3.83; Si -0.75 0.48 -3.57; H -0.08 1.16 -4.70; H 0.00 0.81 -2.33; H -2.15 0.93 -3.43"}]}], "rates": {"°C": [100, 200, 300, 400], "log10_rate_constant_cm3_per_molecule_and_s": {"ωB97M-V": [-33.2, -29.8, -27.5, -25.8], "PW6B95-D3(BJ)": [-31.5, -28.5, -26.4, -24.9], "PBE0-D3(BJ)": [-32.7, -29.4, -27.1, -25.6], "r²SCAN-D4": [-34.1, -30.5, -28.1, -26.4], "range": [2.6, 2.0, 1.7, 1.5]}, "ωB97M-V_log10_chance_per_collision": [-23.5, -20.1, -17.9, -16.3], "ωB97M-V_limited_at_300_°C_by": "a saddle", "ωB97M-V_tunnelling_factor_at_the_highest_saddle": [1.0, 1.0, 1.0, 1.0]}, "run_times": ["search over shapes, conformers and spins, with the learned potential OrbMol-v2, 4 runs (5 to 17 atoms): 17 to 50 s each on 4 vCPUs (AMD EPYC, Intel Xeon).", "ωB97X-D3(BJ) relaxations and vibrations, and single points in four functionals, in PySCF, 2 runs (5 atoms): 234 to 280 s each on 8 vCPUs (AMD EPYC).", "ωB97X-D3(BJ) relaxations and vibrations, and single points in four functionals, in PySCF, 2 runs (17 atoms): 846 to 1,427 s each on 16 vCPUs (AMD EPYC).", "search for a reaction's path, with the learned potential OrbMol-v2, 2 runs (22 atoms): 839 to 1,328 s each on 16 vCPUs (AMD EPYC).", "ωB97X-D3(BJ) saddle search and vibrations, and single points in four functionals, in PySCF (22 atoms): 4,087 s on 32 vCPUs (AMD EPYC).", "CCSD(T) in a triple-zeta basis, and MP2 in that and a quadruple-zeta one, in PySCF, 2 runs (5 atoms): 351 to 796 s each on 8 vCPUs (AMD EPYC).", "CCSD(T) in a triple-zeta basis, and MP2 in that and a quadruple-zeta one, in PySCF, 2 runs (17 atoms): 2,468 to 5,037 s each on 32 vCPUs (AMD EPYC)."]}